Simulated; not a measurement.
{"material": "Imma Ca₃GeO(100) on P2₁2₁2₁ Ag₂GeO₃(001)", "family": "junctions of semiconductors and insulators", "design": {"substrate": "Ag2GeO3", "film": "Ca3GeO", "fit": 1}, "method": "One abrupt interface between two stoichiometric slabs in vacuum, at 0 K, with the film strained to the substrate. Indices are on the axes of each space group's standard setting. Each crystal was relaxed beforehand in r²SCAN+rVV10 in VASP. The learned potential PET-MAD ranked its faces and endings, and with D3 chose the arrangement, and but for magnetic metals and some other magnets set the film's thinning and inner displacements and each slab's far face, which DFT holds as they are. r²SCAN+rVV10 in our DFT code (PAW, 480 eV, dipole correction) relaxed up to 6 Å on each side of the interface, and the same atoms of each slab alone, for up to three pairs of endings. The values are those of the pair with the highest work of separation less the cost of its two cuts, which is the potential's less what the bare slabs gain in DFT. Band edges are those of the unstrained bulk crystals in HSE06, plus any spin–orbit shift from r²SCAN in VASP, lined up by the atoms' potentials in each slab's middle, and followed to the interface along any field there.", "check_against_measurements": {"summary": "The valence offsets were compared with published measurements on 103 pairs, whatever face was measured, and the conduction offsets on 40, many of them derived from measured gaps. They were 0.91 and 0.93 eV off (root mean square). Half of the valence offsets were within 0.38 eV, but 19 missed by over 1 eV, and the worst by 3.9 eV. Sorted afterwards, those with a face that is said to be made neutral by a partly filled plane, or with a warning of a field, did no better than predicting no change, and those with a gap of over 6 eV were about 1.2 eV off. The work and the dipole are unchecked. About a fifth of the library was added after this comparison: most of its magnets, ordered alloys and semimetals, every crystal of over 24 atoms, and those with Pr, Nd or a noble gas.", "properties": {"valence offset": {"bar": "missed, with a mean error in a change of 0.92 eV, against a bar of 0.35 and 1.76 for predicting no change", "least_change_taken_as_resolved": "0.95 eV"}, "conduction offset": {"bar": "missed, with a mean error in a change of 0.70 eV, against a bar of 0.35 and 1.42 for predicting no change", "least_change_taken_as_resolved": "0.95 eV"}}}, "known_limit": "Our DFT code often warns that a k-mesh, which is shifted off Γ, lacks the crystal's symmetry. For 107 bulk crystals with that warning, the HSE06 gaps were within 0.1 eV of VASP's. Its effect on the slabs is untested.", "warnings": ["Nothing tests how far the two crystals would react in time, or whether this interface could be grown. Other faces, endings or oxygen contents can give very different values."], "caution": "Some of these results are doubtful; see the notes after them.", "substrate": {"formula": "Ag2GeO3", "space_group": "P2_12_12_1", "lattice_lengths_A": [4.652, 6.931, 10.489], "face": "(001)", "cells_in_the_ending": 1, "outer_planes_before_relaxing": "AgO, Ag at 1.1 Å, GeO₂ at 1.8 Å, GeO₂ at 2.9 Å", "on_the_relaxed_bare_face": "each element's outermost atom lies at a depth of 0.0 Å for O, 0.6 Å for Ag and 1.5 Å for Ge", "hse06_gap_eV": 1.24, "r2scan_rvv10_gap_without_spin_orbit_coupling_eV": 0.4, "spin_orbit_coupling_included": true, "bare_ionisation_energy_eV": 7.03, "bare_electron_affinity_eV": 5.79}, "film": {"formula": "Ca3GeO", "space_group": "Imma", "lattice_lengths_A": [6.639, 9.387, 6.67], "face": "(100)", "cells_in_the_ending": 1, "outer_planes_before_relaxing": "Ca₂, Ca₂Ge₂O₂ at 1.7 Å (the cut goes through a plane of Ca₄, and leaves it partly filled, with Ca₂)", "on_the_relaxed_bare_face": "each element's outermost atom lies at a depth of 0.0 Å for Ca, 1.2 Å for O and 1.4 Å for Ge", "note": "The lattice lengths are the unstrained crystal's, and the bare levels the strained film's.", "hse06_gap_eV": 0.61, "r2scan_rvv10_gap_without_spin_orbit_coupling_eV": 0.4, "spin_orbit_coupling_included": true, "bare_ionisation_energy_eV": 2.0, "bare_electron_affinity_eV": 1.39}, "fit": "1 cell of Ca₃GeO(100) on 2 of Ag₂GeO₃(001), with [001] along [010], in 64.5 Å² and 190 atoms; the film is strained by +3.9% and −0.9% in the plane and −0.5% along its normal", "values": {"valence_offset_eV": 1.58, "conduction_offset_eV": 0.95, "work_of_separation_J_per_m2": 3.45, "shortest_distance_across_A": 2.18, "interface_dipole_eV": -3.45, "alignment": "a broken gap (type III), with the lower conduction edge in Ag₂GeO₃ and the higher valence edge in Ca₃GeO"}, "standard_errors": {"valence_offset_eV": 0.2, "conduction_offset_eV": 0.2, "interface_dipole_eV": 0.2}, "definitions": {"valence_offset_eV": "The film's valence edge less the substrate's.", "conduction_offset_eV": "The film's conduction edge less the substrate's.", "work_of_separation_J_per_m2": "The energy to part the interface into two relaxed slabs, with the film still strained.", "shortest_distance_across_A": "The shortest distance between an atom of the substrate and one of the film.", "interface_dipole_eV": "How far joining raises the film's levels against the substrate's, from where a common vacuum level puts them.", "standard_errors": "Rough allowances for tied endings, a field in a slab, charge in r²SCAN's bands or a semimetal's gap on the k-mesh. They aren't statistical, and leave out the method's own error."}, "search": ["the learned potential PET-MAD, with D3's dispersion, relaxed 32 placings, and has a work of separation of 3.49 J/m² for this one", "Ag₂GeO₃ ends, before relaxing and in one cell of its face, in AgO, Ag at 1.1 Å, GeO₂ at 1.8 Å, GeO₂ at 2.9 Å", "Ca₃GeO ends, before relaxing and in one cell of its face, in Ca₂, Ca₂Ge₂O₂ at 1.7 Å (the cut goes through a plane of Ca₄, and leaves it partly filled, with Ca₂)"], "other_endings": [], "bonding": "shortest distance across 2.18 Å (Ca–O, the film's atom first); contacts within 1.17 times their covalent radii and 0.7 Å of both atoms' shortest: Ca–O 10.9 per nm² at 2.18–2.68 Å, Ge–Ag 9.3 per nm² at 2.57–2.62 Å, Ca–Ge 1.6 per nm² at 2.91 Å, Ca–Ag 4.7 per nm² at 2.97–3.27 Å", "structure": {"cell_A": [[0.0, 6.931, 0.0], [-9.303, 0.0, 0.0], [0.0, 0.0, 64.0]], "symbols": "Ag O Ag Ge O O O O Ge Ag O Ag Ag O Ag Ge O O O O Ge Ag O Ag Ag O Ag Ge O O O O Ge Ag O Ag Ag O Ag Ge O O O O Ge Ag O Ag Ag O Ag Ge O O O O Ge Ag O Ag Ag O Ag Ge O O O O Ge Ag O Ag Ag O Ag Ge O O O O Ge Ag O Ag Ag O Ag Ge O O O O Ge Ag O Ag Ag O Ag Ge O O O O Ge Ag O Ag Ag O Ag Ge O O O O Ge Ag O Ag Ca Ca Ca Ca Ge Ge O O Ca Ca Ca Ca Ca Ca Ge Ge O O Ca Ca Ca Ca Ca Ca Ge Ge O O Ca Ca Ca Ca Ca Ca Ge Ge O O Ca Ca Ca Ca Ca Ca Ge Ge O O Ca Ca Ca Ca Ca Ca Ge Ge O O Ca Ca Ca Ca Ca Ca Ge Ge O O Ca Ca", "substrate_atoms": 120, "positions_from_the_learned_potential_A": [[-2.36, 1.2, 8.36], [-3.54, 6.43, 7.73], [-4.7, 2.59, 9.13], [-4.34, 6.1, 9.18], [-0.84, 4.72, 9.23], [-0.5, 0.56, 9.84], [-2.65, 2.81, 10.13], [-3.24, 5.65, 10.56], [-2.03, 4.37, 10.53], [-1.87, 0.8, 11.41], [-1.33, 4.38, 12.15], [-4.53, 2.71, 12.36], [-0.02, 6.12, 12.8], [-3.25, 0.98, 13.01], [-2.75, 4.35, 13.91], [-2.43, 0.9, 14.56], [-1.29, 2.28, 14.59], [-1.64, 6.32, 14.81], [-3.96, 4.08, 15.64], [-3.61, 1.19, 15.87], [-0.11, 2.56, 15.9], [-0.42, 6.05, 16.54], [-0.93, 2.49, 17.44], [-2.41, 4.2, 17.59], [-2.24, 0.74, 18.1], [-3.72, 5.96, 18.25], [-4.23, 2.58, 19.16], [-4.55, 6.03, 19.8], [-1.04, 4.65, 19.83], [-0.69, 0.61, 20.06], [-3.01, 2.85, 20.88], [-3.37, 5.74, 21.11], [-2.22, 4.37, 21.14], [-1.9, 0.88, 21.79], [-1.4, 4.44, 22.69], [-4.56, 2.73, 22.84], [-0.09, 6.19, 23.35], [-3.25, 0.98, 23.5], [-2.75, 4.35, 24.4], [-2.43, 0.9, 25.04], [-1.29, 2.28, 25.08], [-1.64, 6.32, 25.3], [-3.96, 4.08, 26.13], [-3.61, 1.19, 26.35], [-0.11, 2.56, 26.39], [-0.42, 6.05, 27.03], [-0.96, 2.47, 27.91], [-2.45, 4.24, 28.02], [-2.21, 0.72, 28.58], [-3.73, 6.03, 28.84], [-4.23, 2.49, 29.62], [-4.48, 6.03, 30.41], [-1.01, 4.69, 30.19], [-0.79, 0.59, 30.78], [-2.99, 2.75, 31.35], [-3.38, 5.48, 31.73], [-2.1, 4.24, 31.48], [-1.65, 0.76, 32.81], [-1.3, 4.09, 33.01], [-3.96, 0.35, 34.4], [-7.01, 1.2, 8.36], [-8.19, 6.43, 7.73], [-0.05, 2.59, 9.13], [-8.99, 6.1, 9.18], [-5.49, 4.72, 9.23], [-5.15, 0.56, 9.84], [-7.3, 2.81, 10.13], [-7.89, 5.65, 10.56], [-6.68, 4.37, 10.53], [-6.52, 0.8, 11.41], [-5.98, 4.38, 12.15], [-9.18, 2.71, 12.36], [-4.67, 6.12, 12.8], [-7.9, 0.98, 13.01], [-7.4, 4.35, 13.91], [-7.08, 0.9, 14.56], [-5.94, 2.28, 14.59], [-6.29, 6.32, 14.81], [-8.62, 4.08, 15.64], [-8.26, 1.19, 15.87], [-4.76, 2.56, 15.9], [-5.07, 6.05, 16.54], [-5.58, 2.49, 17.44], [-7.06, 4.2, 17.59], [-6.89, 0.74, 18.1], [-8.38, 5.96, 18.25], [-8.88, 2.58, 19.16], [-9.2, 6.03, 19.8], [-5.69, 4.65, 19.83], [-5.34, 0.61, 20.06], [-7.67, 2.85, 20.88], [-8.02, 5.74, 21.11], [-6.87, 4.37, 21.14], [-6.56, 0.88, 21.79], [-6.05, 4.44, 22.69], [-9.22, 2.73, 22.84], [-4.74, 6.19, 23.35], [-7.9, 0.98, 23.5], [-7.4, 4.35, 24.4], [-7.08, 0.9, 25.04], [-5.94, 2.28, 25.08], [-6.29, 6.32, 25.3], [-8.62, 4.08, 26.13], [-8.26, 1.19, 26.35], [-4.76, 2.56, 26.39], [-5.07, 6.05, 27.03], [-5.58, 2.49, 27.93], [-7.09, 4.25, 28.02], [-6.84, 0.75, 28.59], [-8.38, 6.08, 28.8], [-8.91, 2.52, 29.56], [-9.2, 6.12, 30.34], [-5.63, 4.64, 30.27], [-5.32, 0.53, 30.86], [-7.75, 2.86, 31.28], [-8.03, 5.7, 31.62], [-6.88, 4.35, 31.45], [-6.31, 0.6, 32.81], [-6.26, 4.14, 33.07], [-8.63, 0.25, 34.4], [-8.6, 2.13, 56.27], [-4.05, 2.13, 56.27], [-1.67, 4.25, 54.98], [-6.32, 4.69, 55.16], [-6.32, 0.95, 54.85], [-1.67, 1.11, 54.89], [-4.04, 4.14, 55.08], [-8.61, 4.14, 55.08], [-3.86, 6.29, 53.61], [-8.78, 6.29, 53.61], [-4.21, 2.82, 53.21], [-8.43, 2.82, 53.21], [-6.32, 0.59, 51.71], [-1.67, 1.2, 51.75], [-1.67, 4.42, 51.75], [-6.32, 4.47, 51.7], [-8.64, 0.94, 51.71], [-4.0, 0.94, 51.71], [-8.43, 2.66, 50.1], [-4.2, 2.65, 50.1], [-8.86, 6.12, 50.1], [-3.79, 6.12, 50.1], [-1.67, 4.06, 48.45], [-6.32, 4.72, 48.45], [-6.32, 0.9, 48.45], [-1.68, 0.95, 48.45], [-3.99, 4.39, 48.45], [-8.65, 4.39, 48.45], [-3.78, 6.12, 46.8], [-8.85, 6.12, 46.8], [-4.2, 2.66, 46.8], [-8.44, 2.66, 46.8], [-6.32, 0.6, 45.15], [-1.66, 1.25, 45.15], [-1.67, 4.36, 45.15], [-6.33, 4.42, 45.15], [-8.65, 0.92, 45.15], [-4.0, 0.92, 45.15], [-8.43, 2.66, 43.5], [-4.2, 2.65, 43.5], [-8.86, 6.12, 43.5], [-3.79, 6.12, 43.5], [-1.67, 4.06, 41.85], [-6.32, 4.72, 41.85], [-6.32, 0.9, 41.85], [-1.68, 0.95, 41.85], [-3.99, 4.39, 41.85], [-8.65, 4.39, 41.85], [-3.78, 6.12, 40.2], [-8.85, 6.12, 40.2], [-4.2, 2.66, 40.2], [-8.44, 2.66, 40.2], [-6.32, 0.65, 38.56], [-1.67, 1.19, 38.58], [-1.67, 4.34, 38.64], [-6.32, 4.41, 38.61], [-8.65, 0.88, 38.57], [-3.99, 0.88, 38.55], [-8.55, 2.57, 36.8], [-4.07, 2.58, 36.75], [-8.78, 5.88, 37.05], [-3.87, 5.89, 37.02], [-1.66, 4.63, 35.06], [-6.34, 4.79, 35.17], [-6.32, 0.96, 35.37], [-1.65, 0.91, 35.42], [-4.0, 4.3, 35.31], [-8.63, 4.3, 35.39], [-4.23, 3.17, 33.25], [-8.63, 3.06, 33.38]], "relaxed_positions_A": [[-2.36, 1.2, 8.36], [-3.54, 6.43, 7.73], [-4.7, 2.59, 9.13], [-4.34, 6.1, 9.18], [-0.84, 4.72, 9.23], [-0.5, 0.56, 9.84], [-2.65, 2.81, 10.13], [-3.24, 5.65, 10.56], [-2.03, 4.37, 10.53], [-1.87, 0.8, 11.41], [-1.33, 4.38, 12.15], [-4.53, 2.71, 12.36], [-0.02, 6.12, 12.8], [-3.25, 0.98, 13.01], [-2.75, 4.35, 13.91], [-2.43, 0.9, 14.56], [-1.29, 2.28, 14.59], [-1.64, 6.32, 14.81], [-3.96, 4.08, 15.64], [-3.61, 1.19, 15.87], [-0.11, 2.56, 15.9], [-0.42, 6.05, 16.54], [-0.93, 2.49, 17.44], [-2.41, 4.2, 17.59], [-2.24, 0.74, 18.1], [-3.72, 5.96, 18.25], [-4.23, 2.58, 19.16], [-4.55, 6.03, 19.8], [-1.04, 4.65, 19.83], [-0.69, 0.61, 20.06], [-3.01, 2.85, 20.88], [-3.37, 5.74, 21.11], [-2.22, 4.37, 21.14], [-1.9, 0.88, 21.79], [-1.4, 4.44, 22.69], [-4.56, 2.73, 22.84], [-0.09, 6.19, 23.35], [-3.25, 0.98, 23.5], [-2.75, 4.35, 24.4], [-2.43, 0.9, 25.04], [-1.29, 2.28, 25.08], [-1.64, 6.32, 25.3], [-3.96, 4.08, 26.13], [-3.61, 1.19, 26.35], [-0.11, 2.56, 26.39], [-0.42, 6.05, 27.03], [-0.96, 2.48, 27.91], [-2.45, 4.23, 28.02], [-2.21, 0.73, 28.61], [-3.73, 6.02, 28.8], [-4.24, 2.5, 29.62], [-4.51, 6.04, 30.36], [-1.03, 4.68, 30.17], [-0.81, 0.58, 30.71], [-3.03, 2.79, 31.34], [-3.39, 5.55, 31.68], [-2.13, 4.28, 31.48], [-1.62, 0.72, 32.79], [-1.33, 4.14, 33.0], [-3.96, 0.34, 34.39], [-7.01, 1.2, 8.36], [-8.19, 6.43, 7.73], [-0.05, 2.59, 9.13], [-8.99, 6.1, 9.18], [-5.49, 4.72, 9.23], [-5.15, 0.56, 9.84], [-7.3, 2.81, 10.13], [-7.89, 5.65, 10.56], [-6.68, 4.37, 10.53], [-6.52, 0.8, 11.41], [-5.98, 4.38, 12.15], [-9.18, 2.71, 12.36], [-4.67, 6.12, 12.8], [-7.9, 0.98, 13.01], [-7.4, 4.35, 13.91], [-7.08, 0.9, 14.56], [-5.94, 2.28, 14.59], [-6.29, 6.32, 14.81], [-8.62, 4.08, 15.64], [-8.26, 1.19, 15.87], [-4.76, 2.56, 15.9], [-5.07, 6.05, 16.54], [-5.58, 2.49, 17.44], [-7.06, 4.2, 17.59], [-6.89, 0.74, 18.1], [-8.38, 5.96, 18.25], [-8.88, 2.58, 19.16], [-9.2, 6.03, 19.8], [-5.69, 4.65, 19.83], [-5.34, 0.61, 20.06], [-7.67, 2.85, 20.88], [-8.02, 5.74, 21.11], [-6.87, 4.37, 21.14], [-6.56, 0.88, 21.79], [-6.05, 4.44, 22.69], [-9.22, 2.73, 22.84], [-4.74, 6.19, 23.35], [-7.9, 0.98, 23.5], [-7.4, 4.35, 24.4], [-7.08, 0.9, 25.04], [-5.94, 2.28, 25.08], [-6.29, 6.32, 25.3], [-8.62, 4.08, 26.13], [-8.26, 1.19, 26.35], [-4.76, 2.56, 26.39], [-5.07, 6.05, 27.03], [-5.59, 2.5, 27.93], [-7.1, 4.24, 28.03], [-6.83, 0.74, 28.64], [-8.38, 6.06, 28.78], [-8.91, 2.52, 29.58], [-9.22, 6.1, 30.31], [-5.65, 4.64, 30.23], [-5.38, 0.54, 30.75], [-7.73, 2.85, 31.28], [-8.05, 5.69, 31.6], [-6.88, 4.35, 31.45], [-6.26, 0.62, 32.78], [-6.23, 4.17, 33.06], [-8.63, 0.27, 34.37], [-8.6, 2.1, 56.27], [-4.05, 2.1, 56.27], [-1.67, 4.22, 54.99], [-6.32, 4.67, 55.16], [-6.32, 0.92, 54.85], [-1.67, 1.09, 54.89], [-4.04, 4.11, 55.08], [-8.61, 4.11, 55.08], [-3.85, 6.26, 53.61], [-8.78, 6.26, 53.61], [-4.2, 2.79, 53.21], [-8.43, 2.79, 53.22], [-6.32, 0.56, 51.71], [-1.67, 1.17, 51.75], [-1.67, 4.39, 51.76], [-6.32, 4.44, 51.71], [-8.64, 0.92, 51.72], [-4.0, 0.91, 51.72], [-8.43, 2.63, 50.11], [-4.2, 2.62, 50.11], [-8.85, 6.09, 50.11], [-3.78, 6.1, 50.11], [-1.67, 4.04, 48.46], [-6.31, 4.69, 48.46], [-6.32, 0.87, 48.46], [-1.67, 0.93, 48.46], [-3.99, 4.36, 48.46], [-8.65, 4.36, 48.46], [-3.78, 6.1, 46.81], [-8.85, 6.09, 46.8], [-4.2, 2.63, 46.81], [-8.44, 2.63, 46.81], [-6.32, 0.57, 45.16], [-1.66, 1.22, 45.16], [-1.66, 4.33, 45.15], [-6.33, 4.39, 45.15], [-8.64, 0.9, 45.16], [-3.99, 0.9, 45.15], [-8.43, 2.63, 43.5], [-4.2, 2.62, 43.5], [-8.85, 6.09, 43.5], [-3.78, 6.1, 43.51], [-1.67, 4.04, 41.85], [-6.31, 4.69, 41.86], [-6.32, 0.87, 41.85], [-1.67, 0.93, 41.85], [-3.99, 4.36, 41.85], [-8.65, 4.36, 41.85], [-3.78, 6.1, 40.2], [-8.85, 6.09, 40.2], [-4.2, 2.63, 40.2], [-8.44, 2.63, 40.2], [-6.32, 0.64, 38.57], [-1.67, 1.15, 38.57], [-1.67, 4.3, 38.6], [-6.31, 4.4, 38.58], [-8.65, 0.86, 38.55], [-3.99, 0.86, 38.54], [-8.54, 2.58, 36.8], [-4.08, 2.58, 36.77], [-8.77, 5.89, 37.03], [-3.88, 5.89, 37.01], [-1.67, 4.59, 35.1], [-6.33, 4.78, 35.17], [-6.32, 0.98, 35.33], [-1.64, 0.93, 35.37], [-4.0, 4.29, 35.31], [-8.63, 4.3, 35.37], [-4.23, 3.14, 33.29], [-8.66, 3.08, 33.37]], "largest_force_eV_per_A": 0.015}, "notes_on_the_results": {"warnings": ["Ca₃GeO's bare levels, and so the dipole, are those of its partly filled plane, and may be far from a real surface's. So may the line-up, where the crystals hardly bond.", "In r²SCAN's narrower gaps the two crystals' bands overlap, so charge that passes between them may make the offsets too small.", "The joined cell has rearranged, moving an atom of Ag in Ag₂GeO₃ by 2.7 Å, and another search could end elsewhere.", "The crystals have begun to react or mix, and the values include that. These atoms have lost at least half of their shortest bonds to their own crystal, and are bonded to the other: 4 Ag of Ag₂GeO₃ (from O to Ge)."]}, "run_times": ["structure search with the learned potential PET-MAD and D3 (190 atoms): 475 s on 16 vCPUs (AMD EPYC).", "r²SCAN+rVV10 potentials and edges of a bulk crystal in our DFT code, 2 runs (10 to 24 atoms): 10 to 11 s each on 16 vCPUs (AMD EPYC).", "HSE06 band edges of a bulk crystal in our DFT code (24 atoms): 21 s on 60 vCPUs (AMD EPYC).", "HSE06 band edges of a bulk crystal in our DFT code (10 atoms): 8 s on 16 vCPUs (AMD EPYC).", "r²SCAN+rVV10 relaxation of a slab in our DFT code, 3 runs (70 to 190 atoms): 62 to 1,111 s each on 16 vCPUs (Intel Xeon).", "r²SCAN+rVV10 single point of a slab in our DFT code, 3 runs (70 to 190 atoms): 102 to 366 s each on 16 vCPUs (AMD EPYC, Intel Xeon)."]}